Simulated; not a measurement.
{"property": "segregation of a dopant, solute or vacancy to a planar fault", "host": "NiAl", "host_structure": "B2", "fault": "antiphase boundary on (1 1 2), with a shift of 1/2[1 1 -1]", "guest": "Co on a site of Ni", "series": ["Guests on sites of Ni at the antiphase boundary on (1 1 2), with a shift of 1/2[1 1 -1] in B2 NiAl"], "definition": "A segregation energy is that of the cell with the guest at a site, less that with it at the reference, 12.3 Å from the fault's middle. A negative one means that the fault binds the guest.", "method": "r²SCAN, with plane waves and PAW, in a fixed periodic cell of 168 sites, in which the faults lie 25 Å apart and the guest 8.1 Å from its images. The learned potential PET-MAD, which knows no charge, relaxed 15 starts, with the guest or its neighbours pushed off each site. r²SCAN relaxed every atom, from each ideal site, keeping each start's symmetry. The plane waves faded out smoothly about a cutoff of 510 eV, with Gaussian smearing of 0.2 eV, and energies are taken to zero width. It was relaxed on 3×3×1 k-points, and its energy is on 9×7×2. The DFT code's search for lower electronic states ran on each final structure, on the coarser mesh, and included magnetic ones. PBEsol and RPBE repeated the main sites as single points on r²SCAN's structures, at 390 and 390 eV. The structures were scaled by 0.999 for PBEsol and 1.018 for RPBE, which brings the pure host to that functional's own volume. There is no spin–orbit coupling, and no vibration or temperature. Neighbours are listed out to 3.03 Å, or to 1.22 times the nearest one's distance if that is more.", "known_errors": "These segregation energies haven't been checked against measurements. Wider or longer cells, or denser k-meshes, moved the energies of ten substitutional solutes in nonmagnetic elemental metals by 0.005 eV (5%) on average, and at most by 0.02. Larger cells weren't tried in compounds. A search with three times the starts and no symmetry changed one of 13 cases drawn at random, none of them an interstitial, by over 0.01 eV. That was Ni in TiN, by 0.06, which can leave its site in several directions. A metal's expansion is an estimate, corrected by the finer mesh's stress and a guessed stiffness, and can differ by 0.05 Å from its relaxed structure's.", "doubts": ["Some of these results are doubtful; see the notes after them."], "segregation_energy_on_the_site_nearest_the_fault's_middle_eV": {"r2SCAN": 0.178, "PBEsol": 0.233, "RPBE": 0.214}, "agreement": "The methods agree on the sign. They span 0.055, or 26% of their mean size.", "lowest_site_near_the_fault": {"height_ang": -2.9, "segregation_energy_eV": {"r2SCAN": -0.013, "PBEsol": -0.031, "RPBE": -0.032}}, "sites": [{"height_ang": -0.52, "segregation_energy_eV": {"r2SCAN": 0.178, "PBEsol": 0.233, "RPBE": 0.214}, "r2SCAN": {"without_the_guest": {"neighbours_ang": "2 Al at 2.458, 1 Al at 2.471, 1 Al at 2.496, 1 Ni at 2.552, 1 Al at 2.602, 2 Ni at 2.605, 2 Al at 2.738, 1 Ni at 2.805, 1 Al at 2.982", "bader_charge_e": -1.52}, "neighbours_ang": "1 Al at 2.463, 2 Al at 2.492, 1 Ni at 2.528, 1 Al at 2.533, 2 Ni at 2.569, 1 Al at 2.573, 2 Al at 2.821, 1 Ni at 2.865, 1 Al at 2.945, 2 Ni at 2.963", "move_off_the_site_ang": 0.1, "bader_charge_e": -1.25, "moment_muB": 1.43, "segregation_on_the_coarser_mesh_eV": 0.179}}, {"height_ang": -1.81, "segregation_energy_eV": {"r2SCAN": 0.098, "PBEsol": 0.112, "RPBE": 0.103}, "r2SCAN": {"without_the_guest": {"neighbours_ang": "3 Al at 2.423, 1 Al at 2.448, 2 Al at 2.476, 1 Al at 2.513, 1 Ni at 2.552, 2 Ni at 2.800, 1 Ni at 2.851", "bader_charge_e": -1.92}, "neighbours_ang": "2 Al at 2.434, 1 Al at 2.444, 1 Al at 2.462, 2 Al at 2.481, 1 Ni at 2.508, 1 Al at 2.535, 2 Ni at 2.835, 1 Ni at 2.867, 2 Ni at 2.973", "move_off_the_site_ang": 0.06, "bader_charge_e": -1.84, "moment_muB": 1.21, "segregation_on_the_coarser_mesh_eV": 0.097}}, {"height_ang": -2.9, "segregation_energy_eV": {"r2SCAN": -0.013, "PBEsol": -0.031, "RPBE": -0.032}, "r2SCAN": {"without_the_guest": {"neighbours_ang": "1 Al at 2.462, 1 Al at 2.468, 2 Al at 2.483, 3 Al at 2.491, 1 Al at 2.513, 2 Ni at 2.800, 1 Ni at 2.805, 1 Ni at 2.880, 2 Ni at 2.900", "bader_charge_e": -1.84}, "neighbours_ang": "1 Al at 2.466, 1 Al at 2.472, 2 Al at 2.479, 2 Al at 2.484, 2 Al at 2.490, 2 Ni at 2.815, 1 Ni at 2.830, 1 Ni at 2.861, 2 Ni at 2.880", "move_off_the_site_ang": 0.03, "bader_charge_e": -1.91, "moment_muB": 1.07, "segregation_on_the_coarser_mesh_eV": -0.009}}, {"height_ang": -11.11, "segregation_energy_eV": {"r2SCAN": 0.002}, "r2SCAN": {"without_the_guest": {"neighbours_ang": "6 Al at 2.479, 2 Al at 2.482, 5 Ni at 2.864, 1 Ni at 2.869", "bader_charge_e": -1.94}, "neighbours_ang": "8 Al at 2.481, 6 Ni at 2.861", "move_off_the_site_ang": 0.0, "bader_charge_e": -1.97, "moment_muB": 1.13, "segregation_on_the_coarser_mesh_eV": 0.001}}, {"height_ang": -12.29, "role": "the reference", "stands_at_eV": 0.0, "r2SCAN": {"without_the_guest": {"neighbours_ang": "8 Al at 2.480, 6 Ni at 2.864", "bader_charge_e": -1.94}, "neighbours_ang": "8 Al at 2.480, 6 Ni at 2.860", "move_off_the_site_ang": 0.0, "bader_charge_e": -1.98, "moment_muB": 1.12}}], "relaxation_volume_at_the_reference_from_the_cell's_pressure_r2SCAN_ang3": 0.1, "clean_fault_r2SCAN": {"energy_mJ_per_m2": 826, "expansion_along_the_normal_ang": 0.14, "volume_for_each_site_ang3": 11.81}, "perfect_crystal_r2SCAN": {"space_group": "Pm-3m (221)", "unstrained_cell_to_which_the_indices_refer": {"a_ang": 2.864, "b_ang": 2.864, "c_ang": 2.864, "alpha": 90.0, "beta": 90.0, "gamma": 90.0}, "bulk_modulus_at_fixed_shape_and_sites_GPa": 176}, "structures_r2SCAN": {"about": "The atoms are those nearest the guest, in Å from it, with z along the fault's normal.", "cell_ang": [[8.1, 0.0, 0.0], [0.0, 9.921, 0.0], [-2.025, -2.5, 24.695]], "at_a_height_of_-0.52_ang": ["Co 0.000 0.000 0.000", "Al 0.001 2.459 -0.128", "Al -2.028 -0.695 -1.271", "Al 2.030 -0.694 -1.271", "Ni 0.000 -0.796 2.399", "Al 0.000 -2.530 -0.114", "Ni 2.026 1.066 1.164", "Ni -2.027 1.066 1.165", "Al 0.001 0.886 -2.416", "Al 2.062 -1.433 1.287", "Al -2.061 -1.433 1.287", "Ni 0.001 -1.586 -2.386", "Al 0.000 1.669 2.427", "Ni -2.012 1.751 -1.289", "Ni 2.015 1.752 -1.289", "Ni 2.018 -3.202 -1.290", "Ni -2.017 -3.203 -1.290", "Ni -4.050 -0.127 0.011", "Al 0.000 -3.304 2.425", "Al 2.016 0.097 3.568", "Al -2.016 0.097 3.568", "Ni -2.024 0.084 -3.601", "Ni 2.027 0.084 -3.602", "Ni 0.001 3.385 -2.394", "Al 2.041 3.538 1.289", "Al -2.040 3.538 1.290", "Ni 2.034 -3.898 1.171", "Ni -2.034 -3.898 1.171"], "at_the_reference": ["Co 0.000 0.000 0.000", "Al -2.024 0.828 1.169", "Al 2.024 -0.828 -1.169", "Al -2.024 -0.828 -1.169", "Al 2.024 0.828 1.169", "Al 0.000 -2.481 0.000", "Al 0.000 0.829 -2.338", "Al 0.000 2.481 0.000", "Al 0.000 -0.829 2.338", "Ni 0.000 -1.649 -2.336", "Ni 0.000 1.649 2.336", "Ni -2.023 -1.649 1.170", "Ni -2.022 1.649 -1.170", "Ni 2.022 -1.649 1.170", "Ni 2.023 1.649 -1.170", "Ni 4.050 0.000 0.000", "Ni -2.027 0.002 -3.514", "Ni -2.027 -3.313 -1.174", "Ni -2.027 -0.002 3.514", "Ni 2.027 0.002 -3.514", "Ni 2.027 3.313 1.174", "Ni 2.027 -0.002 3.514", "Ni -2.028 3.313 1.174", "Ni 0.000 3.314 -2.342", "Ni 0.000 -3.314 2.342", "Ni 2.028 -3.313 -1.174"]}, "notes_on_the_results": {"doubts": ["In PBEsol the largest moments at the main sites are 0, 0, 0 and 0 μB, unlike r²SCAN's, so its energies are of another magnetic state.", "In RPBE the largest moments at the main sites are 0.19, 0.73, 0.43 and 0 μB, unlike r²SCAN's, so its energies are of another magnetic state."]}, "run_times": ["r²SCAN relaxation of the perfect crystal, in the DFT code (2 atoms): 16 s on 8 vCPUs (AMD EPYC).", "a search of a boundary's structures on the learned potential PET-MAD (42 atoms): 54 s on 16 vCPUs (AMD EPYC).", "r²SCAN relaxation of a fault, with single points of it and of the perfect crystal, in the DFT code (42 atoms): 952 s on 16 vCPUs (AMD EPYC).", "a search of a guest's sites and forms on the learned potential PET-MAD (168 atoms): 63 s on 16 vCPUs (AMD EPYC).", "r²SCAN runs of the wide cell without a guest, in the DFT code, 2 runs (168 atoms): 284 to 805 s each on 16 vCPUs (AMD EPYC 9R45, Intel Xeon 6975P-C).", "r²SCAN relaxation and single point of a guest at one site, in the DFT code (168 atoms): 2,171 s on 32 vCPUs (Intel Xeon).", "r²SCAN relaxation and single point of a guest at one site, in the DFT code, 4 runs (168 atoms): 76 to 93 s each on one H100.", "PBEsol search for the perfect crystal's volume, in the DFT code (2 atoms): 5 s on 8 vCPUs (AMD EPYC).", "PBEsol single points on r²SCAN's structures, in the DFT code, 4 runs (168 atoms): 34 to 73 s each on one H100.", "RPBE search for the perfect crystal's volume, in the DFT code (2 atoms): 7 s on 8 vCPUs (AMD EPYC).", "RPBE single points on r²SCAN's structures, in the DFT code, 4 runs (168 atoms): 45 to 78 s each on one H100."]}